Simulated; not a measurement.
{"material": "Cmcm Sr₂Ta₂O₇(010) on Fdd2 Au₂O₃(110)", "family": "junctions of semiconductors and insulators", "design": {"substrate": "Au2O3", "film": "Sr2Ta2O7", "fit": 1}, "method": "One abrupt interface between two stoichiometric slabs in vacuum, at 0 K, with the film strained to the substrate. Indices are on the axes of each space group's standard setting. Each crystal was relaxed beforehand in r²SCAN+rVV10 in VASP. The learned potential PET-MAD ranked its faces and endings, and with D3 chose the arrangement, and but for magnetic metals and some other magnets set the film's thinning and inner displacements and each slab's far face, which DFT holds as they are. r²SCAN+rVV10 in our DFT code (PAW, 480 eV, dipole correction) relaxed up to 6 Å on each side of the interface, and the same atoms of each slab alone, for up to three pairs of endings. The values are those of the pair with the highest work of separation less the cost of its two cuts, which is the potential's less what the bare slabs gain in DFT. That pair's bare substrate is then looked up in a table, made once beforehand, of the slabs that this library's calculations relaxed for the same cut of that face. The lowest in the same cell and on the same k-mesh is taken, unless one on another mesh, or in a smaller cell that tiles this one, is clearly lower. Any with more paired anions is passed over. The table's slab is run as it stands, in this cell and on this k-mesh, and here it's 0.44 J/m² lower than the search's own. So the work of separation, the substrate's bare levels and the dipole are that slab's. The bare film is the search's own, and may not be its lowest. The field that carries the joined cell's band edges to the interface is still fitted with the search's own slab. Band edges are those of the unstrained bulk crystals in HSE06, plus any spin–orbit shift, lined up by the atoms' potentials in each slab's middle, and followed to the interface along any field there. The spin–orbit shifts of Au₂O₃ and Sr₂Ta₂O₇ are from r²SCAN in VASP.", "check_against_measurements": {"summary": "The valence offsets were compared with published measurements on 103 pairs, whatever face was measured, and the conduction offsets on 40, many of them derived from measured gaps. They were 0.91 and 0.93 eV off (root mean square). Half of the valence offsets were within 0.38 eV, but 19 missed by over 1 eV, and the worst by 3.9 eV. Sorted afterwards, those with a face that is said to be made neutral by a partly filled plane, or with a warning of a field, did no better than predicting no change, and those with a gap of over 6 eV were about 1.2 eV off. The work and the dipole are unchecked. About a fifth of the library was added after this comparison: most of its magnets, ordered alloys and semimetals, every crystal of over 24 atoms, and those with Pr, Nd or a noble gas.", "properties": {"valence offset": {"bar": "missed, with a mean error in a change of 0.92 eV, against a bar of 0.35 and 1.76 for predicting no change", "least_change_taken_as_resolved": "0.95 eV"}, "conduction offset": {"bar": "missed, with a mean error in a change of 0.70 eV, against a bar of 0.35 and 1.42 for predicting no change", "least_change_taken_as_resolved": "0.95 eV"}}}, "known_limit": "Our DFT code often warns that a k-mesh, which is shifted off Γ, lacks the crystal's symmetry. For 107 bulk crystals with that warning, the HSE06 gaps were within 0.1 eV of VASP's. Its effect on the slabs is untested.", "warnings": ["Nothing tests how far the two crystals would react in time, or whether this interface could be grown. Other faces, endings or oxygen contents can give very different values."], "caution": "Some of these results are doubtful; see the notes after them.", "substrate": {"formula": "Au2O3", "space_group": "Fdd2", "lattice_lengths_A": [10.542, 12.862, 3.847], "face": "(110)", "cells_in_the_ending": 1, "outer_planes_before_relaxing": "O, Au at 0.7 Å, AuO₂ at 1.4 Å, AuO₂ at 2.7 Å (the cut goes through a plane of O₂, and leaves it partly filled, with O)", "on_the_relaxed_bare_face": "each element's outermost atom lies at a depth of 0.0 Å for O and 0.4 Å for Au", "hse06_gap_eV": 2.47, "r2scan_rvv10_gap_without_spin_orbit_coupling_eV": 1.28, "spin_orbit_coupling_included": true, "bare_ionisation_energy_eV": 7.62, "bare_electron_affinity_eV": 5.15}, "film": {"formula": "Sr2Ta2O7", "space_group": "Cmcm", "lattice_lengths_A": [3.955, 27.185, 5.689], "face": "(010)", "cells_in_the_ending": 1, "outer_planes_before_relaxing": "SrO₂, TaO at 1.6 Å", "on_the_relaxed_bare_face": "each element's outermost atom lies at a depth of 0.0 Å for O, 0.6 Å for Sr and 1.3 Å for Ta", "note": "The lattice lengths are the unstrained crystal's, and the bare levels the strained film's.", "hse06_gap_eV": 4.36, "r2scan_rvv10_gap_without_spin_orbit_coupling_eV": 3.43, "spin_orbit_coupling_included": true, "bare_ionisation_energy_eV": 7.72, "bare_electron_affinity_eV": 3.37}, "fit": "3 cells of Sr₂Ta₂O₇(010) on 2 of Au₂O₃(110), with [100] along [001], in 64.0 Å² and 252 atoms; the film is strained by −2.6% and −2.7% in the plane and +2.3% along its normal", "values": {"valence_offset_eV": -1.16, "conduction_offset_eV": 0.73, "work_of_separation_J_per_m2": 1.2, "shortest_distance_across_A": 2.04, "interface_dipole_eV": -1.06, "alignment": "straddling (type I), with the lower conduction edge in Au₂O₃ and the higher valence edge in Au₂O₃"}, "standard_errors": {}, "definitions": {"valence_offset_eV": "The film's valence edge less the substrate's.", "conduction_offset_eV": "The film's conduction edge less the substrate's.", "work_of_separation_J_per_m2": "The energy to part the interface into two relaxed slabs, with the film still strained.", "shortest_distance_across_A": "The shortest distance between an atom of the substrate and one of the film.", "interface_dipole_eV": "How far joining raises the film's levels against the substrate's, from where a common vacuum level puts them."}, "search": ["the learned potential PET-MAD, with D3's dispersion, relaxed 32 placings, and has a work of separation of 1.56 J/m² for this one, against its own bare slabs", "Au₂O₃ ends, before relaxing and in one cell of its face, in O, Au at 0.7 Å, AuO₂ at 1.4 Å, AuO₂ at 2.7 Å (the cut goes through a plane of O₂, and leaves it partly filled, with O)", "Sr₂Ta₂O₇ ends, before relaxing and in one cell of its face, in SrO₂, TaO at 1.6 Å"], "other_endings": [], "bonding": "shortest distance across 2.04 Å (O–Au, the film's atom first); contacts within 1.17 times their covalent radii and 0.7 Å of both atoms' shortest: O–Au 4.7 per nm² at 2.04–2.20 Å, Sr–O 9.4 per nm² at 2.40–2.75 Å, Sr–Au 1.6 per nm² at 3.04 Å", "structure": {"cell_A": [[3.847, 0.0, 0.0], [0.0, 16.63, 0.0], [0.0, 0.0, 64.8]], "symbols": "O Au O Au O O Au O Au O O Au O Au O O Au O Au O O Au O Au O O Au O Au O O Au O Au O O Au O Au O O Au O Au O O Au O Au O O Au O Au O O Au O Au O O Au O Au O O Au O Au O O Au O Au O O Au O Au O O Au O Au O O Au O Au O O Au O Au O O Au O Au O O Au O Au O O Au O Au O O Au O Au O O Au O Au O Sr O O Ta O O O Ta Sr O O O O Sr Ta O O O Ta O O Sr Sr O O Ta O O O Ta Sr O O O O Sr Ta O O O Ta O O Sr Sr O O Ta O O O Ta Sr O O O O Sr Ta O O O Ta O O Sr Sr O O Ta O O O Ta Sr O O O O Sr Ta O O O Ta O O Sr Sr O O Ta O O O Ta Sr O O O O Sr Ta O O O Ta O O Sr Sr O O Ta O O O Ta Sr O O O O Sr Ta O O O Ta O O Sr", "substrate_atoms": 120, "positions_from_the_learned_potential_A": [[0.17, 3.61, 6.86], [0.32, 5.36, 7.76], [3.36, 1.01, 8.0], [2.75, 2.86, 8.18], [2.24, 5.01, 8.23], [0.48, 6.81, 9.25], [0.86, 0.48, 9.37], [1.38, 2.39, 9.63], [1.89, 5.62, 10.18], [2.16, 0.02, 10.81], [3.13, 4.24, 10.82], [1.9, 2.88, 11.54], [1.44, 6.02, 12.09], [0.94, 7.96, 12.3], [0.48, 1.62, 12.36], [2.41, 3.5, 13.4], [2.86, 5.48, 13.46], [3.37, 7.42, 13.7], [3.83, 2.24, 14.21], [0.26, 5.05, 14.92], [1.22, 0.89, 14.92], [3.83, 7.87, 15.63], [3.37, 2.68, 16.14], [2.86, 4.62, 16.38], [2.41, 6.6, 16.44], [0.48, 0.16, 17.48], [0.94, 2.14, 17.54], [1.44, 4.08, 17.78], [1.9, 7.21, 18.29], [2.18, 1.71, 19.0], [3.15, 5.87, 19.0], [1.9, 4.52, 19.71], [1.44, 7.66, 20.22], [0.94, 1.28, 20.45], [0.48, 3.26, 20.51], [2.41, 5.14, 21.56], [2.86, 7.12, 21.62], [3.37, 0.74, 21.85], [3.83, 3.87, 22.36], [0.26, 6.68, 23.07], [1.22, 2.53, 23.07], [3.83, 1.18, 23.78], [3.37, 4.32, 24.29], [2.86, 6.25, 24.53], [2.41, 8.23, 24.59], [0.5, 1.8, 25.62], [0.96, 3.79, 25.68], [1.47, 5.71, 25.98], [1.9, 0.51, 26.42], [2.25, 3.38, 27.08], [3.1, 7.52, 27.22], [1.82, 6.22, 27.96], [1.48, 0.98, 28.3], [1.04, 2.88, 28.54], [0.45, 4.81, 28.74], [2.14, 7.03, 29.77], [3.34, 0.21, 29.68], [3.8, 2.14, 30.05], [0.11, 5.03, 30.69], [2.0, 4.6, 31.05], [0.17, 11.93, 6.86], [0.32, 13.68, 7.76], [3.36, 9.33, 8.0], [2.75, 11.18, 8.18], [2.24, 13.33, 8.23], [0.48, 15.13, 9.25], [0.86, 8.8, 9.37], [1.38, 10.7, 9.63], [1.89, 13.93, 10.18], [2.16, 8.34, 10.81], [3.13, 12.55, 10.82], [1.9, 11.19, 11.54], [1.44, 14.34, 12.09], [0.94, 16.27, 12.3], [0.48, 9.94, 12.36], [2.41, 11.82, 13.4], [2.86, 13.8, 13.46], [3.37, 15.73, 13.7], [3.83, 10.55, 14.21], [0.26, 13.37, 14.92], [1.22, 9.21, 14.92], [3.83, 16.18, 15.63], [3.37, 11.0, 16.14], [2.86, 12.93, 16.38], [2.41, 14.91, 16.44], [0.48, 8.48, 17.48], [0.94, 10.46, 17.54], [1.44, 12.39, 17.78], [1.9, 15.52, 18.29], [2.18, 10.02, 19.0], [3.15, 14.18, 19.0], [1.9, 12.84, 19.71], [1.44, 15.97, 20.22], [0.94, 9.59, 20.45], [0.48, 11.57, 20.51], [2.41, 13.45, 21.56], [2.86, 15.43, 21.62], [3.37, 9.05, 21.85], [3.83, 12.18, 22.36], [0.26, 15.0, 23.07], [1.22, 10.84, 23.07], [3.83, 9.5, 23.78], [3.37, 12.63, 24.29], [2.86, 14.56, 24.53], [2.41, 16.54, 24.59], [0.5, 10.12, 25.62], [0.96, 12.1, 25.69], [1.44, 14.03, 25.94], [1.9, 8.85, 26.44], [2.24, 11.71, 27.11], [3.15, 15.81, 27.15], [1.94, 14.46, 27.89], [1.45, 9.35, 28.36], [1.0, 11.27, 28.59], [0.51, 13.21, 28.73], [2.51, 15.02, 29.72], [2.93, 8.9, 29.76], [3.6, 10.72, 30.0], [0.12, 13.7, 30.63], [1.82, 12.86, 31.06], [3.81, 15.42, 57.37], [1.89, 0.15, 57.93], [1.89, 2.98, 57.94], [1.89, 1.57, 56.79], [3.81, 1.57, 56.39], [1.89, 0.22, 55.04], [1.89, 2.93, 55.05], [1.89, 15.43, 53.79], [3.81, 1.58, 53.75], [3.81, 15.43, 53.54], [1.89, 0.19, 52.28], [1.89, 2.96, 52.28], [3.81, 1.57, 51.01], [3.81, 15.43, 50.81], [1.89, 1.57, 50.75], [1.89, 0.14, 49.52], [1.89, 14.09, 49.52], [3.81, 15.43, 48.17], [1.89, 15.43, 47.85], [1.89, 0.12, 46.54], [1.89, 14.11, 46.54], [3.81, 1.57, 46.28], [1.89, 15.43, 44.36], [3.81, 0.25, 44.1], [3.81, 2.89, 44.11], [3.81, 1.57, 42.79], [1.89, 1.58, 42.47], [3.81, 0.23, 41.13], [3.81, 2.91, 41.13], [3.81, 15.43, 39.89], [1.89, 1.57, 39.83], [1.89, 15.43, 39.64], [3.81, 0.19, 38.37], [3.81, 2.96, 38.37], [1.89, 1.53, 37.11], [1.89, 15.41, 36.82], [3.81, 1.56, 36.85], [3.81, 0.12, 35.61], [3.81, 14.02, 35.51], [1.89, 15.45, 34.18], [3.81, 15.68, 33.79], [3.82, 0.33, 32.55], [3.8, 14.18, 32.61], [1.88, 1.98, 31.73], [3.81, 9.88, 57.37], [1.89, 11.24, 57.93], [1.89, 14.07, 57.94], [1.89, 12.66, 56.79], [3.81, 12.66, 56.39], [1.89, 11.31, 55.04], [1.89, 14.02, 55.05], [1.89, 9.89, 53.79], [3.81, 12.66, 53.75], [3.81, 9.89, 53.54], [1.89, 11.28, 52.28], [1.89, 14.05, 52.28], [3.81, 12.66, 51.01], [3.81, 9.89, 50.81], [1.89, 12.66, 50.75], [1.89, 11.23, 49.52], [1.89, 8.55, 49.52], [3.81, 9.89, 48.17], [1.89, 9.89, 47.85], [1.89, 11.21, 46.54], [1.89, 8.57, 46.54], [3.81, 12.66, 46.28], [1.89, 9.89, 44.36], [3.81, 11.34, 44.1], [3.81, 13.98, 44.11], [3.81, 12.66, 42.79], [1.89, 12.66, 42.47], [3.81, 11.32, 41.13], [3.81, 14.0, 41.13], [3.81, 9.89, 39.89], [1.89, 12.66, 39.83], [1.89, 9.89, 39.64], [3.81, 11.28, 38.37], [3.81, 14.05, 38.37], [1.89, 12.68, 37.08], [1.89, 9.88, 36.86], [3.81, 12.65, 36.82], [3.81, 11.19, 35.64], [3.81, 8.55, 35.59], [1.88, 9.79, 34.21], [3.81, 9.8, 33.81], [3.8, 11.37, 32.94], [3.79, 8.56, 32.42], [1.89, 12.73, 33.47], [3.81, 4.34, 57.37], [1.89, 5.69, 57.93], [1.89, 8.52, 57.94], [1.89, 7.11, 56.79], [3.81, 7.12, 56.39], [1.89, 5.77, 55.04], [1.89, 8.48, 55.05], [1.89, 4.35, 53.79], [3.81, 7.12, 53.75], [3.81, 4.34, 53.54], [1.89, 5.74, 52.28], [1.89, 8.5, 52.28], [3.81, 7.12, 51.01], [3.81, 4.35, 50.81], [1.89, 7.12, 50.75], [1.89, 5.69, 49.52], [1.89, 3.01, 49.52], [3.81, 4.35, 48.17], [1.89, 4.35, 47.85], [1.89, 5.66, 46.54], [1.89, 3.02, 46.54], [3.81, 7.12, 46.28], [1.89, 4.34, 44.36], [3.81, 5.8, 44.1], [3.81, 8.44, 44.11], [3.81, 7.12, 42.79], [1.89, 7.12, 42.47], [3.81, 5.78, 41.13], [3.81, 8.46, 41.13], [3.81, 4.35, 39.89], [1.89, 7.12, 39.83], [1.89, 4.34, 39.64], [3.81, 5.74, 38.37], [3.81, 8.5, 38.37], [1.89, 7.14, 37.13], [1.89, 4.39, 36.95], [3.81, 7.14, 36.83], [3.81, 5.69, 35.66], [3.81, 3.06, 35.72], [1.89, 4.41, 34.36], [3.81, 4.27, 34.04], [3.83, 5.62, 32.65], [3.81, 2.88, 32.92], [1.89, 7.08, 32.22]], "relaxed_positions_A": [[0.17, 3.61, 6.86], [0.32, 5.36, 7.76], [3.36, 1.01, 8.0], [2.75, 2.86, 8.18], [2.24, 5.01, 8.23], [0.48, 6.81, 9.25], [0.86, 0.48, 9.37], [1.38, 2.39, 9.63], [1.89, 5.62, 10.18], [2.16, 0.02, 10.81], [3.13, 4.24, 10.82], [1.9, 2.88, 11.54], [1.44, 6.02, 12.09], [0.94, 7.96, 12.3], [0.48, 1.62, 12.36], [2.41, 3.5, 13.4], [2.86, 5.48, 13.46], [3.37, 7.42, 13.7], [3.83, 2.24, 14.21], [0.26, 5.05, 14.92], [1.22, 0.89, 14.92], [3.83, 7.87, 15.63], [3.37, 2.68, 16.14], [2.86, 4.62, 16.38], [2.41, 6.6, 16.44], [0.48, 0.16, 17.48], [0.94, 2.14, 17.54], [1.44, 4.08, 17.78], [1.9, 7.21, 18.29], [2.18, 1.71, 19.0], [3.15, 5.87, 19.0], [1.9, 4.52, 19.71], [1.44, 7.66, 20.22], [0.94, 1.28, 20.45], [0.48, 3.26, 20.51], [2.41, 5.14, 21.56], [2.86, 7.12, 21.62], [3.37, 0.74, 21.85], [3.83, 3.87, 22.36], [0.26, 6.68, 23.07], [1.22, 2.53, 23.07], [3.83, 1.18, 23.78], [3.37, 4.32, 24.29], [2.86, 6.25, 24.53], [2.41, 8.23, 24.59], [0.51, 1.8, 25.61], [0.97, 3.8, 25.67], [1.48, 5.72, 25.99], [1.91, 0.51, 26.42], [2.24, 3.37, 27.08], [3.11, 7.51, 27.26], [1.81, 6.24, 27.98], [1.46, 0.95, 28.3], [1.0, 2.86, 28.5], [0.42, 4.8, 28.66], [2.09, 7.08, 29.81], [3.18, 0.23, 29.67], [3.68, 2.16, 29.97], [0.01, 5.05, 30.6], [1.9, 4.62, 30.95], [0.17, 11.93, 6.86], [0.32, 13.68, 7.76], [3.36, 9.33, 8.0], [2.75, 11.18, 8.18], [2.24, 13.33, 8.23], [0.48, 15.13, 9.25], [0.86, 8.8, 9.37], [1.38, 10.7, 9.63], [1.89, 13.93, 10.18], [2.16, 8.34, 10.81], [3.13, 12.55, 10.82], [1.9, 11.19, 11.54], [1.44, 14.34, 12.09], [0.94, 16.27, 12.3], [0.48, 9.94, 12.36], [2.41, 11.82, 13.4], [2.86, 13.8, 13.46], [3.37, 15.73, 13.7], [3.83, 10.55, 14.21], [0.26, 13.37, 14.92], [1.22, 9.21, 14.92], [3.83, 16.18, 15.63], [3.37, 11.0, 16.14], [2.86, 12.93, 16.38], [2.41, 14.91, 16.44], [0.48, 8.48, 17.48], [0.94, 10.46, 17.54], [1.44, 12.39, 17.78], [1.9, 15.52, 18.29], [2.18, 10.02, 19.0], [3.15, 14.18, 19.0], [1.9, 12.84, 19.71], [1.44, 15.97, 20.22], [0.94, 9.59, 20.45], [0.48, 11.57, 20.51], [2.41, 13.45, 21.56], [2.86, 15.43, 21.62], [3.37, 9.05, 21.85], [3.83, 12.18, 22.36], [0.26, 15.0, 23.07], [1.22, 10.84, 23.07], [3.83, 9.5, 23.78], [3.37, 12.63, 24.29], [2.86, 14.56, 24.53], [2.41, 16.54, 24.59], [0.53, 10.11, 25.62], [0.96, 12.09, 25.67], [1.43, 14.03, 25.91], [1.95, 8.86, 26.45], [2.24, 11.68, 27.08], [3.14, 15.8, 27.16], [1.9, 14.44, 27.84], [1.55, 9.35, 28.38], [1.0, 11.25, 28.57], [0.47, 13.19, 28.61], [2.45, 14.98, 29.7], [2.85, 8.97, 29.9], [3.59, 10.79, 30.02], [0.05, 13.72, 30.49], [1.6, 12.74, 31.0], [3.66, 15.39, 57.16], [1.74, 0.12, 57.71], [1.74, 2.95, 57.72], [1.74, 1.54, 56.58], [3.66, 1.55, 56.17], [1.74, 0.19, 54.83], [1.74, 2.91, 54.83], [1.74, 15.4, 53.58], [3.66, 1.55, 53.54], [3.66, 15.4, 53.33], [1.74, 0.16, 52.07], [1.74, 2.93, 52.06], [3.66, 1.54, 50.8], [3.66, 15.4, 50.6], [1.74, 1.55, 50.54], [1.74, 0.11, 49.31], [1.74, 14.06, 49.31], [3.66, 15.41, 47.96], [1.74, 15.4, 47.64], [1.74, 0.09, 46.33], [1.74, 14.08, 46.33], [3.66, 1.54, 46.07], [1.74, 15.4, 44.15], [3.66, 0.22, 43.89], [3.66, 2.86, 43.89], [3.66, 1.54, 42.58], [1.74, 1.55, 42.26], [3.67, 0.2, 40.92], [3.66, 2.89, 40.92], [3.66, 15.4, 39.68], [1.74, 1.54, 39.62], [1.74, 15.4, 39.42], [3.66, 0.16, 38.16], [3.67, 2.93, 38.16], [1.74, 1.5, 36.89], [1.74, 15.39, 36.63], [3.67, 1.54, 36.66], [3.66, 0.11, 35.39], [3.66, 13.97, 35.3], [1.73, 15.48, 33.99], [3.66, 15.7, 33.59], [3.67, 0.31, 32.28], [3.63, 14.18, 32.46], [1.74, 2.04, 31.65], [3.66, 9.85, 57.16], [1.74, 11.21, 57.71], [1.74, 14.04, 57.72], [1.74, 12.63, 56.58], [3.66, 12.63, 56.17], [1.74, 11.28, 54.83], [1.74, 13.99, 54.83], [1.74, 9.86, 53.58], [3.66, 12.63, 53.54], [3.66, 9.86, 53.33], [1.74, 11.25, 52.07], [1.74, 14.02, 52.06], [3.66, 12.63, 50.8], [3.66, 9.86, 50.6], [1.74, 12.63, 50.54], [1.74, 11.2, 49.31], [1.74, 8.52, 49.31], [3.66, 9.86, 47.96], [1.74, 9.86, 47.64], [1.74, 11.18, 46.33], [1.74, 8.54, 46.33], [3.66, 12.63, 46.07], [1.74, 9.86, 44.15], [3.66, 11.31, 43.89], [3.66, 13.95, 43.89], [3.66, 12.63, 42.58], [1.74, 12.63, 42.26], [3.67, 11.29, 40.92], [3.66, 13.97, 40.92], [3.66, 9.86, 39.68], [1.74, 12.63, 39.62], [1.74, 9.86, 39.42], [3.66, 11.25, 38.16], [3.67, 14.02, 38.16], [1.74, 12.63, 36.83], [1.74, 9.83, 36.64], [3.66, 12.6, 36.62], [3.66, 11.12, 35.43], [3.65, 8.49, 35.31], [1.72, 9.56, 33.84], [3.65, 9.77, 33.53], [3.63, 11.4, 32.83], [3.63, 8.68, 31.93], [1.72, 12.81, 33.4], [3.66, 4.31, 57.16], [1.74, 5.67, 57.71], [1.74, 8.49, 57.72], [1.74, 7.08, 56.58], [3.66, 7.09, 56.17], [1.74, 5.74, 54.83], [1.74, 8.45, 54.83], [1.74, 4.32, 53.58], [3.66, 7.09, 53.54], [3.66, 4.32, 53.33], [1.74, 5.71, 52.07], [1.74, 8.47, 52.06], [3.66, 7.09, 50.8], [3.66, 4.32, 50.6], [1.74, 7.09, 50.54], [1.74, 5.66, 49.31], [1.74, 2.98, 49.31], [3.66, 4.32, 47.96], [1.74, 4.32, 47.64], [1.74, 5.63, 46.33], [1.74, 3.0, 46.33], [3.66, 7.09, 46.07], [1.74, 4.32, 44.15], [3.66, 5.77, 43.89], [3.66, 8.41, 43.89], [3.66, 7.09, 42.58], [1.74, 7.09, 42.26], [3.67, 5.75, 40.92], [3.66, 8.43, 40.92], [3.66, 4.32, 39.68], [1.74, 7.09, 39.62], [1.74, 4.32, 39.42], [3.66, 5.71, 38.16], [3.67, 8.47, 38.16], [1.74, 7.14, 36.9], [1.74, 4.36, 36.76], [3.66, 7.13, 36.62], [3.67, 5.65, 35.5], [3.67, 3.03, 35.53], [1.75, 4.43, 34.18], [3.67, 4.27, 33.89], [3.69, 5.68, 32.56], [3.67, 2.86, 32.79], [1.74, 7.07, 32.21]], "largest_force_eV_per_A": 0.019}, "notes_on_the_results": {"warnings": ["Alone, the slab of Au₂O₃ has states deep in its gap, as a face that isn't fully reconstructed does. Its bare levels, the dipole and the work may therefore be far from a real surface's, and so may the line-up where the crystals hardly bond.", "In the slab of Sr₂Ta₂O₇, the elements' potentials have shifted from the bulk's by amounts that differ by 0.29 eV, and their mean places its edges.", "The joined cell has next to no gap in r²SCAN, so the offsets depend on how the states there are filled.", "The joined cell has rearranged, moving an atom of Sr in Sr₂Ta₂O₇ by 1.2 Å, and another search could end elsewhere.", "Alone, the slab of Au₂O₃ has rearranged, moving an atom of O by 3.1 Å. Its bare levels are that slab's, and the work is measured against it.", "The method joins the film to the table's slab again only where under 0.5 J/m² of work is left, so this joined cell is the search's own, and may not be the lowest. A lower one would have a higher work, and could have another line-up and dipole.", "The comparison with measurements had each search's own bare slabs and joined cell, so it doesn't test a work that is found this way."]}, "run_times": ["structure search with the learned potential PET-MAD and D3 (252 atoms): 640 s on 16 vCPUs (AMD EPYC).", "r²SCAN+rVV10 potentials and edges of a bulk crystal in our DFT code, 2 runs (10 to 22 atoms): 7 to 10 s each on 16 vCPUs (AMD EPYC).", "HSE06 band edges of a bulk crystal in our DFT code (10 atoms): 13 s on 16 vCPUs (AMD EPYC).", "HSE06 band edges of a bulk crystal in our DFT code (22 atoms): 16 s on 60 vCPUs (Intel Xeon).", "r²SCAN+rVV10 relaxation of a slab in our DFT code, 4 runs (120 to 252 atoms): 165 to 4,087 s each on 16 vCPUs (Intel Xeon).", "r²SCAN+rVV10 single point of a slab in our DFT code (252 atoms): 446 s on 60 vCPUs (Intel Xeon).", "r²SCAN+rVV10 single point of a slab in our DFT code, 2 runs (120 to 132 atoms): 222 to 254 s each on 16 vCPUs (Intel Xeon).", "r²SCAN+rVV10 single point of the table's slab in our DFT code (120 atoms): 126 s on 16 vCPUs (Intel Xeon).", "HSE06 band edges of Au₂O₃, at listed points and over the zone, in our DFT code (10 atoms): 18 s on 16 vCPUs (AMD EPYC).", "HSE06 band edges of Sr₂Ta₂O₇, at listed points and over the zone, in our DFT code (22 atoms): 18 s on 16 vCPUs (AMD EPYC)."]}